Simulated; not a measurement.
{"formula": "SrGa2Bi2", "space_group": "P2/m", "property": "Bader charges", "method": {"name": "r²SCAN+rVV10, with Bader's analysis of the density", "program": "our DFT code", "known_error": "In our tests on over 100 crystals, our DFT code's and VASP's mean charges of an element differed by 0.01 e in the median, and by about 0.3 e at most, in perchlorates, where our DFT code's match a calculation with all the electrons."}, "notes": ["Sites are numbered by element in the order of the structure's list, and are given only where an element's atoms differ by 0.05 e or more.", "A Bader charge is not an oxidation state: in a salt it's usually smaller, and in an alloy it also counts how the atoms share the space.", "Our own script averages the atoms' charges, and gives any maximum of the density on a bond between two like atoms of a non-metal or metalloid to those atoms.", "Electrons between the atoms, as in an electride, count as an atom's unless the density has a maximum there.", "The values leave out spin–orbit coupling."], "caution": "The crystal's structure or ground state is in some doubt; see the notes after the results.", "structure": {"cell": {"a": 10.234, "b": 4.472, "c": 13.574, "beta": 94.51}, "sites": [["Sr", "1a", 0, 0, 0], ["Sr", "1g", 0.5, 0, 0.5], ["Sr", "2n", 0.2153, 0.5, 0.2682], ["Ga", "2m", 0.0993, 0, 0.5566], ["Ga", "2m", 0.4064, 0, 0.0494], ["Ga", "2n", 0.1876, 0.5, 0.8152], ["Ga", "2n", 0.374, 0.5, 0.7139], ["Bi", "2m", 0.0377, 0, 0.7531], ["Bi", "2m", 0.4657, 0, 0.2519], ["Bi", "2n", 0.2475, 0.5, 0.0181], ["Bi", "2n", 0.2526, 0.5, 0.522]], "relaxed_in": "r²SCAN+rVV10", "starting_structure": "a guess, made by putting other elements into another crystal's structure, and relaxing or resizing it with learned potentials"}, "values": {"mean_charges_e": {"Sr": 1.39, "Ga": 0.22, "Bi": -0.92}, "charges_of_unlike_sites_e": {"Ga1": 0.24, "Ga2": 0.26, "Ga3": 0.2, "Ga4": 0.2}, "mean_basin_volumes_Å3": {"Sr": 21.8, "Ga": 22.5, "Bi": 44.0}}, "ground_state": {"method": "r²SCAN+rVV10", "program": "our DFT code", "energy_above_hull_meV_per_atom": 35, "magnetic_order": "none"}, "notes_on_the_results": {"notes": ["The remaining notes are on the crystal's structure and ground state.", "The ground state's bands, in r²SCAN+rVV10, touch or overlap only slightly, and that functional can close a real gap."]}, "run_times": {"this_property": ["Our DFT code, r²SCAN+rVV10 single point with Bader charges (20 atoms, 72 k-points): 37 s on 16 vCPUs (Intel Xeon)."]}}